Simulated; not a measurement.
{"material": "Cmcm ZrSi₂(010) on C2/m As₂Te₃(201)", "family": "metals on semiconductors and insulators", "design": {"substrate": "As2Te3", "film": "ZrSi2", "fit": 1}, "method": "One abrupt interface between two stoichiometric slabs in vacuum, at 0 K, with the film strained to the substrate. Indices are on the axes of each space group's standard setting. Each crystal was relaxed beforehand in r²SCAN+rVV10 in VASP. The learned potential PET-MAD ranked its faces and endings, and with D3 chose the arrangement, and but for magnetic metals and some other magnets set the film's thinning and inner displacements and each slab's far face, which DFT holds as they are. r²SCAN+rVV10 in our DFT code (PAW, 480 eV, dipole correction) relaxed up to 6 Å on each side of the interface, and the same atoms of each slab alone, for up to three pairs of endings. The values are those of the pair with the highest work of separation less the cost of its two cuts, which is the potential's less what the bare slabs gain in DFT. Band edges are those of the unstrained bulk crystals in HSE06, plus any spin–orbit shift from r²SCAN in VASP, lined up by the atoms' potentials in each slab's middle, and followed to the interface along any field there.", "check_against_measurements": {"summary": "The barriers were compared with published measurements on 249 pairs, whatever face was measured and with a pair's two barriers related by its measured gap, and were 0.45 eV off for electrons and 0.53 for holes (root mean square), with the largest misses on wide gaps. Their differences between two substrates under one metal beat predicting none, though for electrons only narrowly without the gaps of over 5 eV, but those between two metals on one substrate didn't: they were 0.44 eV off against 0.38, though 70% of those measured at 0.2 eV or more had the right sign. The works were compared with those of 62 pairs, mostly from liquid drops on ceramics or glass and then raised by 28% (the median by which the solid metals' calculated surface energies exceed their liquids' measured surface tensions), and were 0.76 J/m² too high on average, most of all on nitrides, SiC and diamond, and their differences were worse than predicting none (1.04 against 0.54 J/m²). The dipole is unchecked. Where two metals' barriers were calculated to differ by 0.65 eV or more, the measured difference was typically a third of that, so a ranking of metals is the calculation's, and may not hold in real contacts. The 25 electron barriers that were calculated at 0.6 eV or less, with 1.5 eV or more for holes, were 0.5 eV too low on average. About a fifth of the library was added after this comparison: most of its magnets, ordered alloys and semimetals, every crystal of over 24 atoms, and those with Pr, Nd or a noble gas. Eleven electron barriers with those metals, seven of them Cr's, were then 0.77 eV off, or 0.43 without Cr on BN, which was 2.2 eV too low. Three more were stopped unfinished.", "properties": {"electron barrier": {"bar": "missed, with an error in a change of substrate of 0.63 eV, against a bar of 0.40 and 1.31 for predicting no change", "least_change_taken_as_resolved": "0.65 eV"}, "hole barrier": {"bar": "missed, with an error in a change of substrate of 0.80 eV, against a bar of 0.40 and 1.71 for predicting no change", "least_change_taken_as_resolved": "0.8 eV"}}, "failed": {"a barrier's change between two metals on one substrate": "an error of 0.44 eV, against a bar of 0.40 and 0.38 for predicting no change", "work of separation": "an error in a change of 1.04 J/m², against a bar of 0.45 and 0.54 for predicting no change"}}, "known_limit": "Against measurements of liquid metals on crystals with a gap, this method's works of separation did worse than predicting no change. They are those of ideal, clean faces, and can be many times the measured ones, above all on diamond, SiC and nitrides. Our DFT code often warns that a k-mesh, which is shifted off Γ, lacks the crystal's symmetry. For 107 bulk crystals with that warning, the HSE06 gaps were within 0.1 eV of VASP's. Its effect on the slabs is untested.", "warnings": ["Spin–orbit coupling may close or invert As₂Te₃'s gap, which these edges don't allow for, so they may be out by a few tenths of an eV.", "Nothing tests how far the two crystals would react in time, or whether this interface could be grown. Other faces, endings or oxygen contents can give very different values."], "caution": "Some of these results are doubtful; see the notes after them.", "substrate": {"formula": "As2Te3", "space_group": "C2/m", "lattice_lengths_A": [14.653, 4.022, 10.022], "face": "(201)", "cells_in_the_ending": 1, "outer_planes_before_relaxing": "Te, Te at 0.6 Å, AsTe at 1.3 Å, As at 1.9 Å", "on_the_relaxed_bare_face": "each element's outermost atom lies at a depth of 0.0 Å for Te and 1.4 Å for As", "hse06_gap_eV": 0.67, "r2scan_rvv10_gap_without_spin_orbit_coupling_eV": 0.57, "spin_orbit_coupling_included": true, "bare_ionisation_energy_eV": 4.99, "bare_electron_affinity_eV": 4.32}, "film": {"formula": "ZrSi2", "space_group": "Cmcm", "lattice_lengths_A": [3.682, 14.811, 3.664], "face": "(010)", "cells_in_the_ending": 1, "outer_planes_before_relaxing": "Zr, Si at 0.8 Å, Si at 2.3 Å", "on_the_relaxed_bare_face": "each element's outermost atom lies at a depth of 0.0 Å for Zr and 0.5 Å for Si", "note": "The lattice lengths are the unstrained crystal's, and the bare levels the strained film's.", "bare_work_function_eV": 3.46}, "fit": "8 cells of ZrSi₂(010) on 2 of As₂Te₃(201), with [20-1] along [010], in 103.6 Å² and 176 atoms; the film is strained by −0.7% and −3.4% in the plane and +1.8% along its normal", "values": {"electron_barrier_eV": 0.3, "hole_barrier_eV": 0.37, "work_of_separation_J_per_m2": 2.36, "shortest_distance_across_A": 2.57, "interface_dipole_eV": -1.16}, "standard_errors": {}, "definitions": {"electron_barrier_eV": "The substrate's conduction edge less the Fermi level.", "hole_barrier_eV": "The Fermi level less the substrate's valence edge.", "work_of_separation_J_per_m2": "The energy to part the interface into two relaxed slabs, with the film still strained.", "shortest_distance_across_A": "The shortest distance between an atom of the substrate and one of the film.", "interface_dipole_eV": "How far joining raises the film's levels against the substrate's, from where a common vacuum level puts them."}, "search": ["the learned potential PET-MAD, with D3's dispersion, relaxed 30 placings of 3 pairs of endings, and has a work of separation of 2.46 J/m² for this one", "As₂Te₃ ends, before relaxing and in one cell of its face, in Te, Te at 0.6 Å, AsTe at 1.3 Å, As at 1.9 Å", "ZrSi₂ ends, before relaxing and in one cell of its face, in Zr, Si at 0.8 Å, Si at 2.3 Å"], "other_endings": ["in the same DFT with ZrSi₂ ending in Si, Zr at 0.8 Å, Si₂ at 2.9 Å, which ranks 1.18 J/m² behind: electron barrier 0.49 eV, hole barrier 0.18 eV, dipole −0.43 eV and work of separation 1.08 J/m², with a bare work function of 4.38 eV for ZrSi₂ and Si–As nearest across (its joined cell's furthest atom, of Te, moved 1.61 Å; less sure, for a rearranged joined cell and the start of a reaction or of mixing)"], "bonding": "shortest distance across 2.57 Å (Si–As, the film's atom first); contacts within 1.17 times their covalent radii and 0.7 Å of both atoms' shortest: Si–As 1.0 per nm² at 2.57 Å, Zr–As 5.8 per nm² at 2.75–2.90 Å, Si–Te 1.0 per nm² at 2.90 Å, Zr–Te 17.4 per nm² at 2.95–3.23 Å", "structure": {"cell_A": [[-8.043, 0.0, 0.0], [-2.011, -12.884, 0.0], [0.0, 0.0, 50.4]], "symbols": "Te Te As Te As As Te As Te Te Te Te As Te As As Te As Te Te Te Te As Te As As Te As Te Te Te Te As Te As As Te As Te Te Te Te As Te As As Te As Te Te Te Te As Te As As Te As Te Te Te Te As Te As As Te As Te Te Te Te As Te As As Te As Te Te Si Si Zr Si Si Zr Si Si Zr Si Si Zr Si Si Zr Si Si Zr Si Si Zr Si Si Zr Si Si Zr Si Si Zr Si Si Zr Si Si Zr Si Si Zr Si Si Zr Si Si Zr Si Si Zr Si Si Zr Si Si Zr Si Si Zr Si Si Zr Si Si Zr Si Si Zr Si Si Zr Si Si Zr Si Si Zr Si Si Zr Si Si Zr Si Si Zr Si Si Zr Si Si Zr Si Si Zr Si Si Zr", "substrate_atoms": 80, "positions_from_the_learned_potential_A": [[-6.03, -12.17, 7.03], [-4.02, -8.79, 7.58], [-4.01, -1.55, 8.33], [-6.04, -5.15, 8.28], [-4.02, -11.18, 8.87], [-6.04, -8.05, 9.46], [-6.02, -1.14, 10.07], [-4.02, -4.76, 10.07], [-6.03, -10.43, 10.76], [-4.02, -7.06, 11.35], [-6.03, -3.83, 12.67], [-4.02, -0.46, 13.32], [-6.03, -6.16, 13.91], [-4.02, -9.83, 14.06], [-4.02, -2.9, 14.59], [-4.02, -12.61, 15.17], [-4.02, -5.69, 15.7], [-6.03, -9.36, 15.85], [-6.03, -2.17, 16.44], [-6.03, -11.69, 17.09], [-4.02, -8.46, 18.35], [-6.03, -5.09, 19.0], [-4.02, -10.79, 19.59], [-4.02, -1.57, 19.74], [-6.03, -7.53, 20.27], [-4.02, -4.36, 20.85], [-6.03, -10.32, 21.38], [-6.03, -1.1, 21.53], [-4.02, -6.8, 22.12], [-6.03, -3.43, 22.77], [-4.0, -0.97, 24.74], [-3.83, -10.26, 24.73], [-4.74, -4.32, 26.56], [-6.57, -5.81, 25.39], [-2.06, -0.02, 26.32], [-5.91, -9.32, 26.32], [-6.31, -1.67, 28.58], [-4.86, -4.89, 29.04], [-5.82, -11.34, 28.12], [-3.51, -8.06, 28.65], [-2.0, -12.17, 7.03], [-8.04, -8.79, 7.58], [-8.03, -1.55, 8.33], [-2.02, -5.15, 8.28], [-8.04, -11.18, 8.87], [-2.01, -8.05, 9.46], [-2.0, -1.14, 10.07], [-8.04, -4.76, 10.07], [-2.0, -10.43, 10.76], [-8.04, -7.06, 11.35], [-2.01, -3.83, 12.67], [-8.04, -0.46, 13.32], [-2.01, -6.16, 13.91], [-8.04, -9.83, 14.06], [-8.04, -2.9, 14.59], [-8.04, -12.61, 15.17], [-8.04, -5.69, 15.7], [-2.01, -9.36, 15.85], [-2.01, -2.17, 16.44], [-2.01, -11.69, 17.09], [-8.04, -8.46, 18.35], [-2.01, -5.09, 19.0], [-8.04, -10.79, 19.59], [-8.04, -1.57, 19.74], [-2.01, -7.53, 20.27], [-8.04, -4.36, 20.85], [-2.01, -10.32, 21.38], [-2.01, -1.1, 21.53], [-8.04, -6.8, 22.12], [-2.01, -3.43, 22.77], [-7.98, -1.0, 24.69], [-7.91, -10.25, 24.74], [-8.71, -4.33, 26.3], [-2.77, -5.83, 25.59], [-8.07, -12.8, 26.08], [-1.89, -9.3, 26.21], [-2.18, -2.08, 28.16], [-8.68, -5.26, 28.55], [-1.85, -11.22, 28.57], [-7.64, -7.71, 28.29], [-4.13, -6.49, 43.37], [-1.74, -7.31, 43.36], [-3.38, -8.11, 41.17], [-2.5, -5.69, 40.39], [-5.01, -8.91, 38.83], [-4.13, -6.49, 37.99], [-5.77, -7.3, 35.84], [-3.38, -8.11, 35.83], [-1.7, -7.29, 33.68], [-4.13, -6.5, 33.09], [-3.41, -8.09, 31.53], [-5.71, -7.23, 30.51], [-7.4, -8.1, 43.37], [-5.01, -8.92, 43.36], [-6.64, -9.72, 41.17], [-5.76, -7.3, 40.39], [-8.28, -10.52, 38.83], [-7.4, -8.1, 37.99], [-9.03, -8.91, 35.84], [-6.64, -9.72, 35.83], [-5.05, -8.94, 33.68], [-7.4, -8.12, 32.69], [-6.67, -9.7, 31.08], [-9.16, -8.92, 30.51], [-2.62, -9.71, 43.37], [-8.28, -10.53, 43.36], [-1.87, -11.33, 41.17], [-9.03, -8.91, 40.39], [-3.5, -12.13, 38.83], [-2.62, -9.72, 37.99], [-4.26, -10.52, 35.84], [-1.87, -11.33, 35.83], [-8.24, -10.52, 33.67], [-2.62, -9.73, 33.0], [-1.88, -11.35, 31.47], [-4.18, -10.45, 30.42], [-5.89, -11.32, 43.37], [-3.5, -12.14, 43.36], [-3.13, -0.06, 41.17], [-4.26, -10.52, 40.39], [-4.76, -0.86, 38.83], [-5.89, -11.33, 37.99], [-7.52, -12.13, 35.84], [-3.12, -0.05, 35.83], [-3.54, -12.15, 33.66], [-5.89, -11.33, 32.6], [-3.11, -0.04, 31.04], [-7.61, -12.16, 30.42], [-7.15, -0.05, 43.37], [-4.76, -0.86, 43.36], [-6.39, -1.67, 41.17], [-7.52, -12.13, 40.39], [-8.03, -2.47, 38.83], [-7.15, -0.05, 37.99], [-0.74, -0.86, 35.84], [-6.39, -1.66, 35.83], [-4.72, -0.83, 33.67], [-7.15, -0.05, 33.01], [-6.38, -1.66, 31.49], [-0.64, -0.87, 30.42], [-2.37, -1.66, 43.37], [-8.03, -2.48, 43.36], [-1.62, -3.28, 41.17], [-0.74, -0.86, 40.39], [-3.25, -4.08, 38.83], [-2.37, -1.66, 37.99], [-4.01, -2.47, 35.84], [-1.62, -3.27, 35.83], [-8.07, -2.47, 33.68], [-2.37, -1.65, 32.62], [-1.6, -3.29, 31.11], [-4.08, -2.53, 30.45], [-5.64, -3.27, 43.37], [-3.25, -4.09, 43.36], [-4.88, -4.89, 41.17], [-4.0, -2.47, 40.39], [-6.52, -5.69, 38.83], [-5.64, -3.27, 37.99], [-7.27, -4.08, 35.84], [-4.88, -4.88, 35.83], [-3.21, -4.05, 33.68], [-5.65, -3.25, 33.04], [-4.87, -4.88, 31.58], [-7.16, -4.07, 30.51], [-0.86, -4.88, 43.37], [-6.52, -5.7, 43.36], [-8.15, -6.5, 41.17], [-7.27, -4.08, 40.39], [-1.74, -7.3, 38.83], [-0.86, -4.88, 37.99], [-2.5, -5.69, 35.84], [-8.15, -6.49, 35.83], [-6.56, -5.7, 33.69], [-0.87, -4.87, 32.72], [-8.16, -6.49, 31.21], [-2.58, -5.73, 30.5]], "relaxed_positions_A": [[-6.03, -12.17, 7.03], [-4.02, -8.79, 7.58], [-4.01, -1.55, 8.33], [-6.04, -5.15, 8.28], [-4.02, -11.18, 8.87], [-6.04, -8.05, 9.46], [-6.02, -1.14, 10.07], [-4.02, -4.76, 10.07], [-6.03, -10.43, 10.76], [-4.02, -7.06, 11.35], [-6.03, -3.83, 12.67], [-4.02, -0.46, 13.32], [-6.03, -6.16, 13.91], [-4.02, -9.83, 14.06], [-4.02, -2.9, 14.59], [-4.02, -12.61, 15.17], [-4.02, -5.69, 15.7], [-6.03, -9.36, 15.85], [-6.03, -2.17, 16.44], [-6.03, -11.69, 17.09], [-4.02, -8.46, 18.35], [-6.03, -5.09, 19.0], [-4.02, -10.79, 19.59], [-4.02, -1.57, 19.74], [-6.03, -7.53, 20.27], [-4.02, -4.36, 20.85], [-6.03, -10.32, 21.38], [-6.03, -1.1, 21.53], [-4.02, -6.8, 22.12], [-6.03, -3.43, 22.77], [-4.0, -1.07, 24.7], [-3.85, -10.28, 24.68], [-4.75, -4.35, 26.51], [-6.6, -5.84, 25.35], [-2.04, -0.01, 26.19], [-5.93, -9.3, 26.28], [-6.3, -1.64, 28.58], [-4.86, -4.88, 29.03], [-5.81, -11.34, 28.11], [-3.48, -8.07, 28.66], [-2.0, -12.17, 7.03], [-8.04, -8.79, 7.58], [-8.03, -1.55, 8.33], [-2.02, -5.15, 8.28], [-8.04, -11.18, 8.87], [-2.01, -8.05, 9.46], [-2.0, -1.14, 10.07], [-8.04, -4.76, 10.07], [-2.0, -10.43, 10.76], [-8.04, -7.06, 11.35], [-2.01, -3.83, 12.67], [-8.04, -0.46, 13.32], [-2.01, -6.16, 13.91], [-8.04, -9.83, 14.06], [-8.04, -2.9, 14.59], [-8.04, -12.61, 15.17], [-8.04, -5.69, 15.7], [-2.01, -9.36, 15.85], [-2.01, -2.17, 16.44], [-2.01, -11.69, 17.09], [-8.04, -8.46, 18.35], [-2.01, -5.09, 19.0], [-8.04, -10.79, 19.59], [-8.04, -1.57, 19.74], [-2.01, -7.53, 20.27], [-8.04, -4.36, 20.85], [-2.01, -10.32, 21.38], [-2.01, -1.1, 21.53], [-8.04, -6.8, 22.12], [-2.01, -3.43, 22.77], [-7.98, -1.1, 24.65], [-7.9, -10.24, 24.72], [-8.74, -4.32, 26.33], [-2.77, -5.84, 25.52], [-8.06, -12.82, 26.02], [-1.95, -9.26, 26.18], [-2.18, -2.02, 28.16], [-8.7, -5.27, 28.58], [-1.81, -11.21, 28.56], [-7.61, -7.73, 28.27], [-4.13, -6.49, 43.41], [-1.74, -7.31, 43.4], [-3.38, -8.11, 41.21], [-2.49, -5.69, 40.43], [-5.01, -8.91, 38.87], [-4.13, -6.49, 38.03], [-5.76, -7.3, 35.88], [-3.38, -8.11, 35.87], [-1.71, -7.3, 33.72], [-4.13, -6.5, 33.1], [-3.4, -8.1, 31.55], [-5.7, -7.22, 30.52], [-7.4, -8.1, 43.41], [-5.01, -8.92, 43.4], [-6.64, -9.72, 41.21], [-5.76, -7.3, 40.43], [-8.28, -10.52, 38.87], [-7.4, -8.1, 38.03], [-9.03, -8.91, 35.88], [-6.64, -9.72, 35.87], [-5.04, -8.93, 33.71], [-7.39, -8.13, 32.71], [-6.66, -9.71, 31.08], [-9.15, -8.91, 30.5], [-2.62, -9.71, 43.41], [-8.28, -10.53, 43.4], [-1.87, -11.33, 41.21], [-9.03, -8.91, 40.43], [-3.5, -12.13, 38.87], [-2.62, -9.72, 38.03], [-4.26, -10.52, 35.88], [-1.87, -11.33, 35.87], [-8.24, -10.53, 33.7], [-2.62, -9.73, 33.04], [-1.88, -11.34, 31.47], [-4.17, -10.46, 30.44], [-5.89, -11.32, 43.41], [-3.5, -12.14, 43.4], [-3.12, -0.06, 41.21], [-4.25, -10.52, 40.43], [-4.76, -0.86, 38.87], [-5.89, -11.33, 38.03], [-7.52, -12.13, 35.88], [-3.12, -0.05, 35.87], [-3.54, -12.14, 33.69], [-5.88, -11.34, 32.62], [-3.11, -0.05, 31.0], [-7.6, -12.17, 30.45], [-7.15, -0.05, 43.41], [-4.76, -0.86, 43.4], [-6.39, -1.67, 41.21], [-7.52, -12.13, 40.43], [-8.03, -2.47, 38.87], [-7.15, -0.05, 38.03], [-0.74, -0.86, 35.88], [-6.39, -1.66, 35.87], [-4.72, -0.84, 33.7], [-7.15, -0.05, 33.0], [-6.38, -1.67, 31.5], [-0.63, -0.86, 30.39], [-2.37, -1.66, 43.41], [-8.02, -2.48, 43.4], [-1.62, -3.28, 41.21], [-0.74, -0.86, 40.43], [-3.25, -4.08, 38.87], [-2.37, -1.66, 38.03], [-4.0, -2.47, 35.88], [-1.62, -3.27, 35.87], [-8.06, -2.47, 33.71], [-2.37, -1.65, 32.63], [-1.6, -3.29, 31.09], [-4.08, -2.53, 30.47], [-5.64, -3.27, 43.41], [-3.25, -4.09, 43.4], [-4.88, -4.89, 41.21], [-4.0, -2.47, 40.43], [-6.52, -5.69, 38.87], [-5.64, -3.27, 38.03], [-7.27, -4.08, 35.88], [-4.88, -4.88, 35.87], [-3.22, -4.06, 33.72], [-5.64, -3.26, 33.07], [-4.87, -4.88, 31.59], [-7.15, -4.07, 30.51], [-0.86, -4.88, 43.41], [-6.52, -5.7, 43.4], [-8.15, -6.5, 41.21], [-7.27, -4.08, 40.43], [-1.74, -7.3, 38.87], [-0.86, -4.88, 38.03], [-2.5, -5.69, 35.88], [-8.15, -6.5, 35.87], [-6.55, -5.7, 33.73], [-0.87, -4.87, 32.73], [-8.16, -6.49, 31.21], [-2.6, -5.73, 30.51]], "largest_force_eV_per_A": 0.017}, "notes_on_the_results": {"warnings": ["The joined cell has rearranged, moving an atom of As in As₂Te₃ by 2.3 Å, and another search could end elsewhere.", "The crystals have begun to react or mix, and the values include that. These atoms have lost at least half of their shortest bonds to their own crystal, and are bonded to the other: 1 Te of As₂Te₃ (from As to Zr), 1 As of As₂Te₃ (from Te to Si), 1 Te of As₂Te₃ (from As to Si) and 1 As of As₂Te₃ (from Te to Zr)."]}, "run_times": ["structure search with the learned potential PET-MAD and D3 (176 atoms): 488 s on 16 vCPUs (AMD EPYC).", "r²SCAN+rVV10 potentials and edges of a bulk crystal in our DFT code (10 atoms): 6 s on 16 vCPUs (AMD EPYC).", "HSE06 band edges of a bulk crystal in our DFT code (10 atoms): 19 s on 16 vCPUs (AMD EPYC).", "r²SCAN+rVV10 relaxation of a slab in our DFT code, 5 runs (80 to 176 atoms): 43 to 1,662 s each on 16 vCPUs (AMD EPYC, Intel Xeon).", "r²SCAN+rVV10 single point of a slab in our DFT code, 2 runs (176 atoms): 329 to 451 s each on 60 vCPUs (Intel Xeon).", "r²SCAN+rVV10 single point of a slab in our DFT code, 3 runs (80 to 96 atoms): 46 to 120 s each on 16 vCPUs (AMD EPYC)."]}